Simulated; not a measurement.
{"material": "Pn-3m SiC₂N₄(110) on Pm-3m CsPbCl₃(110)", "family": "junctions of semiconductors and insulators", "design": {"substrate": "CsPbCl3", "film": "SiC2N4", "fit": 1}, "method": "One abrupt interface between two stoichiometric slabs in vacuum, at 0 K, with the film strained to the substrate. Indices are on the axes of each space group's standard setting. Each crystal was relaxed beforehand in r²SCAN+rVV10 in VASP. The learned potential PET-MAD ranked its faces and endings, and with D3 chose the arrangement, and but for magnetic metals and some other magnets set the film's thinning and inner displacements and each slab's far face, which DFT holds as they are. r²SCAN+rVV10 in our DFT code (PAW, 480 eV, dipole correction) relaxed up to 6 Å on each side of the interface, and the same atoms of each slab alone, for up to three pairs of endings. The values are those of the pair with the highest work of separation less the cost of its two cuts, which is the potential's less what the bare slabs gain in DFT. That pair's bare substrate is then looked up in a table, made once beforehand, of the slabs that this library's calculations relaxed for the same cut of that face. The lowest in the same cell and on the same k-mesh is taken, unless one on another mesh, or in a smaller cell that tiles this one, is clearly lower. Any with more paired anions is passed over. Here that gives none that is over 0.05 J/m² lower than the search's own. The bare film is the search's own, and may not be its lowest. The film is then joined to the relaxed bare substrate again, as it is wherever under 0.5 J/m² of work is left. On that build the new cell ends 0.18 J/m² below the first, so it's reported, and its positions from the learned potential are that placing's. The single points of both bare slabs are then that build's too, as are the bulk runs that line the slabs up. HSE06's edges are from an earlier build, and keep the places that they have there against the middle of r²SCAN+rVV10's gap. Band edges are those of the unstrained bulk crystals in HSE06, plus any spin–orbit shift, lined up by the atoms' potentials in each slab's middle, and followed to the interface along any field there. The spin–orbit shifts of CsPbCl₃ are HSE06's own, on that build. They're how far the whole zone's edges move, against the mean potential, when the coupling is turned on.", "check_against_measurements": {"summary": "The valence offsets were compared with published measurements on 103 pairs, whatever face was measured, and the conduction offsets on 40, many of them derived from measured gaps. They were 0.91 and 0.93 eV off (root mean square). Half of the valence offsets were within 0.38 eV, but 19 missed by over 1 eV, and the worst by 3.9 eV. Sorted afterwards, those with a face that is said to be made neutral by a partly filled plane, or with a warning of a field, did no better than predicting no change, and those with a gap of over 6 eV were about 1.2 eV off. The work and the dipole are unchecked. About a fifth of the library was added after this comparison: most of its magnets, ordered alloys and semimetals, every crystal of over 24 atoms, and those with Pr, Nd or a noble gas.", "properties": {"valence offset": {"bar": "missed, with a mean error in a change of 0.92 eV, against a bar of 0.35 and 1.76 for predicting no change", "least_change_taken_as_resolved": "0.95 eV"}, "conduction offset": {"bar": "missed, with a mean error in a change of 0.70 eV, against a bar of 0.35 and 1.42 for predicting no change", "least_change_taken_as_resolved": "0.95 eV"}}}, "warnings": ["Nothing tests how far the two crystals would react in time, or whether this interface could be grown. Other faces, endings or oxygen contents can give very different values."], "caution": "Some of these results are doubtful; see the notes after them.", "substrate": {"formula": "CsPbCl3", "space_group": "Pm-3m", "lattice_lengths_A": [5.625, 5.625, 5.625], "face": "(110)", "cells_in_the_ending": 1, "outer_planes_before_relaxing": "Cl, CsPbCl at 2.0 Å (the cut goes through a plane of Cl₂, and leaves it partly filled, with Cl)", "on_the_relaxed_bare_face": "each element's outermost atom lies at a depth of 0.0 Å for Cl, 1.1 Å for Pb and 1.6 Å for Cs", "hse06_gap_eV": 1.34, "r2scan_rvv10_gap_without_spin_orbit_coupling_eV": 2.31, "spin_orbit_coupling_included": true, "bare_ionisation_energy_eV": 5.39, "bare_electron_affinity_eV": 4.05}, "film": {"formula": "SiC2N4", "space_group": "Pn-3m", "lattice_lengths_A": [6.639, 6.639, 6.639], "face": "(110)", "cells_in_the_ending": 1, "outer_planes_before_relaxing": "N, C at 1.0 Å, N at 2.0 Å (the cut goes through a plane of N₂, and leaves it partly filled, with N)", "on_the_relaxed_bare_face": "each element's outermost atom lies at a depth of 0.0 Å for N, 0.0 Å for C and 1.3 Å for Si", "note": "The lattice lengths are the unstrained crystal's, and the bare levels the strained film's.", "hse06_gap_eV": 5.56, "r2scan_rvv10_gap_without_spin_orbit_coupling_eV": 4.79, "spin_orbit_coupling_included": false, "bare_ionisation_energy_eV": null, "bare_electron_affinity_eV": null}, "fit": "2 cells of SiC₂N₄(110) on 3 of CsPbCl₃(110), with [1-10] along [1-11], in 134.2 Å² and 187 atoms; the film is strained by +3.8% and +3.8% in the plane and −6.0% along its normal", "values": {"valence_offset_eV": null, "conduction_offset_eV": null, "work_of_separation_J_per_m2": null, "shortest_distance_across_A": 3.28, "interface_dipole_eV": null, "alignment": null}, "standard_errors": {}, "definitions": {"valence_offset_eV": "The film's valence edge less the substrate's.", "conduction_offset_eV": "The film's conduction edge less the substrate's.", "work_of_separation_J_per_m2": "The energy to part the interface into two relaxed slabs, with the film still strained.", "shortest_distance_across_A": "The shortest distance between an atom of the substrate and one of the film.", "interface_dipole_eV": "How far joining raises the film's levels against the substrate's, from where a common vacuum level puts them."}, "search": ["CsPbCl₃ ends, before relaxing and in one cell of its face, in Cl, CsPbCl at 2.0 Å (the cut goes through a plane of Cl₂, and leaves it partly filled, with Cl)", "SiC₂N₄ ends, before relaxing and in one cell of its face, in N, C at 1.0 Å, N at 2.0 Å (the cut goes through a plane of N₂, and leaves it partly filled, with N)"], "other_endings": [], "bonding": "shortest distance across 3.28 Å (C–Cl, the film's atom first); contacts within 1.17 times their covalent radii and 0.7 Å of both atoms' shortest: N–Cs 1.5 per nm² at 3.29–3.47 Å", "structure": {"cell_A": [[5.625, 7.955, 0.0], [-11.25, 7.955, 0.0], [0.0, 0.0, 50.4]], "symbols": "Cl Cs Pb Cl Cl Cl Cs Pb Cl Cl Cl Cs Pb Cl Cl Cl Cs Pb Cl Cl Cl Cs Pb Cl Cl Cl Cs Pb Cl Cl Cl Cs Pb Cl Cl Cl Cs Pb Cl Cl Cl Cs Pb Cl Cl Cl Cs Pb Cl Cl Cl Cs Pb Cl Cl Cl Cs Pb Cl Cl Cl Cs Pb Cl Cl Cl Cs Pb Cl Cl Cl Cs Pb Cl Cl N C N Si Si C C N N N N N N C C N N Si Si C C N N N N N N C C N N Si Si C C N N N N N N C C N N Si Si C C N N N N N C N N C N Si Si C C N N N N N N C C N N Si Si C C N N N N N N C C N N Si Si C C N N N N N N C C N N Si Si C C N N N N N C N", "substrate_atoms": 75, "positions_from_the_learned_potential_A": [[-8.45, 6.74, 7.67], [-5.63, 7.99, 9.27], [-2.82, 12.26, 8.76], [-5.63, 12.11, 9.2], [-2.82, 9.81, 10.68], [-2.81, 13.5, 11.15], [-5.63, 11.93, 12.82], [-2.81, 7.96, 12.82], [-5.63, 7.96, 12.82], [-2.81, 13.92, 14.81], [-2.81, 9.94, 14.81], [-5.63, 7.96, 16.8], [-2.81, 11.93, 16.8], [-5.63, 11.93, 16.8], [-2.81, 9.94, 18.79], [-2.81, 13.92, 18.79], [-5.63, 11.93, 20.78], [-2.81, 7.96, 20.78], [-5.63, 7.96, 20.78], [-2.84, 13.51, 22.48], [-2.82, 9.81, 22.92], [-5.66, 8.02, 24.34], [-2.81, 12.22, 24.84], [-5.63, 12.03, 24.45], [-8.42, 6.69, 25.97], [2.81, 6.74, 7.67], [-0.0, 0.03, 9.27], [2.8, 4.31, 8.76], [-0.0, 4.16, 9.2], [-8.45, 9.81, 10.68], [2.82, 5.55, 11.15], [0.0, 3.98, 12.82], [-8.44, 7.96, 12.82], [0.0, 0.0, 12.82], [2.81, 5.97, 14.81], [-8.44, 9.94, 14.81], [0.0, 0.0, 16.8], [-8.44, 11.93, 16.8], [0.0, 3.98, 16.8], [-8.44, 9.94, 18.79], [2.81, 5.97, 18.79], [0.0, 3.98, 20.78], [-8.44, 7.96, 20.78], [0.0, 0.0, 20.78], [2.9, 5.54, 22.45], [-8.51, 9.79, 22.94], [-5.6, 15.8, 24.32], [2.79, 4.32, 24.84], [-0.0, 4.38, 24.35], [2.83, 6.73, 25.95], [-2.82, 6.74, 7.67], [-0.0, 7.99, 9.27], [-2.82, 4.31, 8.76], [-5.63, 4.16, 9.2], [2.8, 9.81, 10.68], [-2.81, 5.55, 11.15], [-5.63, 3.98, 12.82], [2.81, 7.96, 12.82], [0.0, 7.96, 12.82], [-2.81, 5.97, 14.81], [2.81, 9.94, 14.81], [0.0, 7.96, 16.8], [-2.81, 3.98, 16.8], [-5.63, 3.98, 16.8], [2.81, 9.94, 18.79], [-2.81, 5.97, 18.79], [-5.63, 3.98, 20.78], [2.81, 7.96, 20.78], [0.0, 7.96, 20.78], [-2.88, 5.53, 22.42], [2.89, 9.79, 22.95], [0.02, 8.08, 24.37], [-2.8, 4.34, 24.82], [-5.62, 4.08, 24.42], [-2.84, 6.78, 25.89], [0.43, 4.99, 42.73], [1.08, 4.16, 42.17], [1.76, 3.24, 41.61], [-8.52, 10.87, 40.35], [1.79, 9.5, 39.91], [-2.74, 4.04, 40.13], [-0.54, 8.55, 40.46], [-2.81, 2.81, 39.96], [-2.55, 5.2, 40.25], [0.27, 9.5, 40.55], [-1.35, 7.7, 40.4], [2.32, 8.05, 39.31], [2.11, 3.33, 38.82], [3.27, 7.66, 38.63], [1.04, 3.71, 38.4], [4.15, 7.21, 37.98], [-0.03, 4.05, 37.97], [-6.26, 14.51, 36.67], [-0.88, 4.72, 36.67], [-0.76, 7.63, 36.68], [-3.56, 3.64, 36.68], [-0.96, 6.44, 36.68], [-0.57, 8.83, 36.67], [-2.5, 4.22, 36.68], [0.99, 11.03, 36.67], [-0.05, 4.09, 35.34], [4.14, 7.19, 35.36], [0.65, 3.67, 34.45], [3.46, 7.62, 34.46], [1.34, 3.23, 33.57], [2.78, 8.03, 33.56], [-9.07, 10.54, 32.26], [1.93, 8.7, 32.26], [-3.57, 3.66, 32.26], [-0.75, 7.62, 32.27], [1.85, 10.42, 32.27], [-3.38, 4.85, 32.26], [0.31, 8.2, 32.27], [-1.82, 7.05, 32.26], [2.75, 8.2, 30.86], [1.37, 3.1, 30.86], [3.9, 8.04, 30.5], [0.22, 3.26, 30.49], [5.05, 7.88, 30.15], [-0.92, 3.43, 30.13], [-5.26, 15.52, 28.76], [-1.83, 3.74, 28.73], [-1.44, 6.51, 28.67], [1.22, 10.6, 28.7], [-1.72, 5.38, 28.35], [-1.15, 7.64, 28.98], [-3.45, 3.32, 29.0], [0.26, 9.95, 28.38], [-0.24, 0.56, 27.48], [-0.72, 1.68, 27.5], [-1.21, 2.79, 27.46], [-5.19, 8.97, 42.73], [-4.55, 8.14, 42.17], [-3.87, 7.21, 41.61], [-2.9, 6.89, 40.35], [-3.84, 13.47, 39.91], [-8.37, 8.02, 40.13], [-6.17, 12.52, 40.46], [-8.44, 6.79, 39.96], [-8.18, 9.17, 40.25], [-5.35, 13.47, 40.55], [-6.98, 11.67, 40.4], [-3.3, 12.03, 39.31], [-3.51, 7.31, 38.82], [-2.36, 11.63, 38.63], [-4.58, 7.68, 38.4], [-1.47, 11.18, 37.98], [-5.65, 8.03, 37.97], [-0.64, 10.54, 36.67], [-6.5, 8.7, 36.67], [-6.38, 11.61, 36.68], [-9.19, 7.62, 36.68], [-6.58, 10.42, 36.68], [-6.19, 12.81, 36.67], [-8.12, 8.2, 36.68], [-4.63, 15.01, 36.67], [-5.68, 8.07, 35.34], [-1.49, 11.17, 35.36], [-4.98, 7.65, 34.45], [-2.17, 11.6, 34.46], [-4.29, 7.21, 33.57], [-2.84, 12.01, 33.56], [-3.45, 6.56, 32.26], [-3.69, 12.68, 32.26], [-9.2, 7.63, 32.26], [-6.38, 11.6, 32.27], [-3.77, 14.4, 32.27], [-9.0, 8.83, 32.26], [-5.31, 12.17, 32.27], [-7.45, 11.03, 32.26], [-2.92, 12.12, 30.85], [-4.21, 7.13, 30.85], [-2.39, 11.09, 30.49], [-4.72, 8.17, 30.49], [-1.86, 10.06, 30.12], [-5.23, 9.21, 30.13], [-1.26, 9.3, 28.73], [-5.85, 9.94, 28.72], [-5.66, 12.74, 28.68], [-8.33, 8.64, 28.73], [-5.96, 11.61, 28.96], [-5.38, 13.88, 28.38], [-7.37, 9.29, 28.4], [-9.28, 7.98, 29.05], [-2.34, 9.61, 27.44], [-3.56, 9.61, 27.46], [-4.77, 9.62, 27.43]], "relaxed_positions_A": [[-8.45, 6.74, 7.67], [-5.63, 7.99, 9.27], [-2.82, 12.26, 8.76], [-5.63, 12.11, 9.2], [-2.82, 9.81, 10.68], [-2.81, 13.5, 11.15], [-5.63, 11.93, 12.82], [-2.81, 7.96, 12.82], [-5.63, 7.96, 12.82], [-2.81, 13.92, 14.81], [-2.81, 9.94, 14.81], [-5.63, 7.96, 16.8], [-2.81, 11.93, 16.8], [-5.63, 11.93, 16.8], [-2.81, 9.94, 18.79], [-2.81, 13.92, 18.79], [-5.63, 11.93, 20.78], [-2.81, 7.96, 20.78], [-5.63, 7.96, 20.78], [-2.86, 13.53, 22.5], [-2.84, 9.85, 22.9], [-5.73, 8.09, 24.36], [-2.79, 12.18, 24.84], [-5.66, 12.03, 24.55], [-8.42, 6.66, 25.98], [2.81, 6.74, 7.67], [-0.0, 0.03, 9.27], [2.8, 4.31, 8.76], [-0.0, 4.16, 9.2], [-8.45, 9.81, 10.68], [2.82, 5.55, 11.15], [0.0, 3.98, 12.82], [-8.44, 7.96, 12.82], [0.0, 0.0, 12.82], [2.81, 5.97, 14.81], [-8.44, 9.94, 14.81], [0.0, 0.0, 16.8], [-8.44, 11.93, 16.8], [0.0, 3.98, 16.8], [-8.44, 9.94, 18.79], [2.81, 5.97, 18.79], [0.0, 3.98, 20.78], [-8.44, 7.96, 20.78], [0.0, 0.0, 20.78], [2.94, 5.58, 22.51], [-8.55, 9.84, 22.91], [-5.64, 15.66, 24.26], [2.75, 4.28, 24.85], [-0.01, 4.48, 24.3], [2.76, 6.67, 26.04], [-2.82, 6.74, 7.67], [-0.0, 7.99, 9.27], [-2.82, 4.31, 8.76], [-5.63, 4.16, 9.2], [2.8, 9.81, 10.68], [-2.81, 5.55, 11.15], [-5.63, 3.98, 12.82], [2.81, 7.96, 12.82], [0.0, 7.96, 12.82], [-2.81, 5.97, 14.81], [2.81, 9.94, 14.81], [0.0, 7.96, 16.8], [-2.81, 3.98, 16.8], [-5.63, 3.98, 16.8], [2.81, 9.94, 18.79], [-2.81, 5.97, 18.79], [-5.63, 3.98, 20.78], [2.81, 7.96, 20.78], [0.0, 7.96, 20.78], [-2.88, 5.49, 22.37], [2.9, 9.79, 22.95], [0.02, 8.14, 24.4], [-2.78, 4.32, 24.78], [-5.63, 4.09, 24.43], [-2.9, 6.81, 25.74], [0.46, 5.0, 42.71], [1.1, 4.17, 42.15], [1.78, 3.25, 41.59], [-8.5, 10.88, 40.33], [1.81, 9.51, 39.89], [-2.72, 4.05, 40.11], [-0.52, 8.56, 40.44], [-2.79, 2.82, 39.94], [-2.53, 5.21, 40.23], [0.3, 9.51, 40.53], [-1.33, 7.71, 40.38], [2.34, 8.06, 39.29], [2.14, 3.34, 38.79], [3.29, 7.67, 38.61], [1.06, 3.72, 38.38], [4.17, 7.22, 37.96], [-0.0, 4.07, 37.95], [-6.24, 14.52, 36.65], [-0.85, 4.73, 36.65], [-0.74, 7.64, 36.65], [-3.54, 3.65, 36.66], [-0.94, 6.45, 36.66], [-0.54, 8.84, 36.65], [-2.48, 4.23, 36.66], [1.02, 11.04, 36.65], [-0.03, 4.1, 35.32], [4.16, 7.2, 35.34], [0.67, 3.68, 34.43], [3.48, 7.63, 34.44], [1.36, 3.24, 33.55], [2.81, 8.04, 33.54], [-9.05, 10.55, 32.24], [1.96, 8.71, 32.24], [-3.55, 3.67, 32.24], [-0.73, 7.63, 32.24], [1.88, 10.43, 32.25], [-3.35, 4.86, 32.24], [0.34, 8.21, 32.24], [-1.8, 7.06, 32.24], [2.76, 8.21, 30.83], [1.38, 3.1, 30.84], [3.9, 8.03, 30.45], [0.23, 3.21, 30.5], [5.03, 7.84, 30.07], [-0.93, 3.31, 30.16], [-5.25, 15.5, 28.7], [-1.8, 3.74, 28.76], [-1.4, 6.54, 28.66], [1.24, 10.64, 28.61], [-1.61, 5.37, 28.47], [-1.16, 7.71, 28.85], [-3.44, 3.35, 28.94], [0.28, 9.99, 28.25], [-0.2, 0.6, 27.43], [-0.7, 1.7, 27.47], [-1.19, 2.81, 27.45], [-5.17, 8.98, 42.71], [-4.52, 8.15, 42.15], [-3.84, 7.23, 41.59], [-2.87, 6.91, 40.33], [-3.81, 13.49, 39.89], [-8.34, 8.03, 40.11], [-6.14, 12.54, 40.44], [-8.41, 6.8, 39.94], [-8.16, 9.19, 40.23], [-5.33, 13.49, 40.53], [-6.95, 11.68, 40.38], [-3.28, 12.04, 39.29], [-3.49, 7.32, 38.79], [-2.33, 11.64, 38.61], [-4.56, 7.7, 38.38], [-1.45, 11.2, 37.96], [-5.63, 8.04, 37.95], [-0.61, 10.55, 36.65], [-6.48, 8.71, 36.65], [-6.36, 11.62, 36.65], [-9.17, 7.63, 36.66], [-6.56, 10.43, 36.66], [-6.17, 12.82, 36.65], [-8.1, 8.21, 36.66], [-4.61, 15.02, 36.65], [-5.65, 8.08, 35.32], [-1.47, 11.18, 35.34], [-4.95, 7.66, 34.43], [-2.14, 11.61, 34.44], [-4.26, 7.22, 33.55], [-2.82, 12.02, 33.54], [-3.42, 6.57, 32.24], [-3.67, 12.69, 32.24], [-9.17, 7.64, 32.24], [-6.35, 11.61, 32.24], [-3.75, 14.41, 32.25], [-8.98, 8.84, 32.24], [-5.29, 12.18, 32.24], [-7.42, 11.04, 32.24], [-2.89, 12.13, 30.83], [-4.19, 7.15, 30.83], [-2.35, 11.12, 30.45], [-4.71, 8.16, 30.44], [-1.8, 10.11, 30.07], [-5.24, 9.18, 30.05], [-1.24, 9.37, 28.64], [-5.86, 9.91, 28.64], [-5.65, 12.73, 28.58], [-8.33, 8.64, 28.67], [-5.94, 11.58, 28.84], [-5.37, 13.87, 28.31], [-7.38, 9.28, 28.29], [-9.29, 8.0, 29.04], [-2.34, 9.77, 27.38], [-3.55, 9.65, 27.4], [-4.77, 9.55, 27.35]], "largest_force_eV_per_A": 0.024}, "notes_on_the_results": {"warnings": ["In the slab of CsPbCl₃, the elements' potentials have shifted from the bulk's by amounts that differ by 0.27 eV, and their mean places its edges.", "CsPbCl₃'s bare levels, and so the dipole, are those of its partly filled plane, and may be far from a real surface's. So may the line-up, where the crystals hardly bond.", "The slab of SiC₂N₄ carries a field. The values are less sure for that.", "Alone, the slab of SiC₂N₄ has states deep in its gap, as a face that isn't fully reconstructed does. Its bare levels, the dipole and the work may therefore be far from a real surface's, and so may the line-up where the crystals hardly bond.", "The joined cell has rearranged, moving an atom of Cl in CsPbCl₃ by 1.3 Å and an atom of N in SiC₂N₄ by 3.8 Å, and another search could end elsewhere.", "Alone, the slab of SiC₂N₄ has rearranged, moving an atom of N by 3.8 Å, much as in the joined cell. Its bare levels are that slab's, and the work is measured against it.", "In the joined cell, through much of the slab of SiC₂N₄, some distances between neighbours have changed by about 1.0 Å beyond any strain, so it may no longer have the structure that is named.", "The comparison with measurements had each search's own bare slabs and joined cell, so it doesn't test a work that is found this way.", "The comparison with measurements had no search of the whole zone, and took every spin–orbit shift from r²SCAN, so it doesn't test how the edges of CsPbCl₃ are found here."], "why_null": "Values of bare_ionisation_energy_eV, bare_electron_affinity_eV, valence_offset_eV, conduction_offset_eV, work_of_separation_J_per_m2, interface_dipole_eV and alignment that aren't known to be sound are left out."}, "run_times": ["structure search with the learned potential PET-MAD and D3 (187 atoms): 606 s on 16 vCPUs (Intel Xeon).", "r²SCAN+rVV10 potentials and edges of a bulk crystal in our DFT code, 2 runs (5 to 14 atoms): 5 s each on 16 vCPUs (AMD EPYC).", "HSE06 band edges of a bulk crystal in our DFT code, 2 runs (5 to 14 atoms): 7 to 9 s each on 16 vCPUs (AMD EPYC).", "r²SCAN+rVV10 relaxation of a slab in our DFT code, 3 runs (75 to 187 atoms): 60 to 555 s each on 16 vCPUs (AMD EPYC).", "r²SCAN+rVV10 single point of a slab in our DFT code, 3 runs (75 to 187 atoms): 28 to 137 s each on 16 vCPUs (AMD EPYC).", "r²SCAN+rVV10 single point of a slab in our DFT code, 2 runs (187 atoms): 110 to 263 s each on 16 vCPUs (Intel Xeon).", "r²SCAN+rVV10 single point of a slab in our DFT code, 2 runs (75 to 112 atoms): 55 to 79 s each on 8 vCPUs (AMD EPYC, Intel Xeon).", "potentials and band edges of a bulk crystal in our DFT code, in r²SCAN+rVV10, 2 runs (5 to 14 atoms): 5 to 8 s each on 16 vCPUs (AMD EPYC, Intel Xeon).", "search of a film's placings with the learned potential PET-MAD and D3 (187 atoms): 143 s on 16 vCPUs (Intel Xeon).", "r²SCAN+rVV10 relaxation of a slab in our DFT code (187 atoms): 454 s on 32 vCPUs (Intel Xeon).", "HSE06 band edges of CsPbCl₃, at listed points and over the zone, in our DFT code (5 atoms): 10 s on 16 vCPUs (AMD EPYC).", "HSE06 band edges of CsPbCl₃ over the zone, without and with spin–orbit coupling, each started from r²SCAN, in our DFT code (5 atoms): 109 s on 16 vCPUs (Intel Xeon).", "HSE06 band edges of SiC₂N₄, at listed points and over the zone, in our DFT code (14 atoms): 13 s on 16 vCPUs (AMD EPYC)."]}